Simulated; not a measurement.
{"property": "hyperfine couplings of a paramagnetic defect, as ESR and ENDOR would see them", "host": "germanium", "formula": "Ge", "defect": "Ni on a site of Ge", "symbol": "Ni_Ge", "charge": -1, "spin_S": "1/2", "method": "HSE06 in the plane-wave PAW program VASP 6.6.1 (a patched build), in a supercell at a fixed spin. The starting structure and the spin came from an earlier search over sites, shapes and spins, in r²SCAN and HSE06 in our DFT code.", "no_result": "Its calculation didn't finish. So it has no couplings here, which says nothing of the real defect's.", "run_times": ["an HSE06 relaxation and hyperfine couplings in VASP, with no result as it passed its time limit, 2 runs: 60,004 s each on 32 vCPUs (AMD EPYC, Intel Xeon)."]}